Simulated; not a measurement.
{"step": "CH3C(CH3)NCHCHN* → CH3C(CH2)NCHCHN* + H*", "face": "NiAl(100)", "method": "r²SCAN+rVV10 single points in two plane-wave PAW programs, our DFT code and VASP 6.6.1 (at 600 eV, mostly on its GW or hard potentials, with real-space projectors and from a rough start in RPBE), on a saddle and the minima on its two sides, as rev-vdW-DF2 made them from a learned potential's path. They share the slab of 84 atoms, the k-mesh and the smearing. Both values are without spin, so that they can be compared. rev-vdW-DF2 found no moment at the saddle, though r²SCAN may have a lower, magnetic state. The minima needn't be the lowest states of the reactants and products, and a star marks what is adsorbed. This tests the programs, and says nothing of the functional's own error.", "bonded": {"before": "N to 1 Al; C to 1 Al (×2); N to 2 Al", "top": "H to 1 Al; N to 1 Al; C to 1 Al; N to 2 Al", "after": "H to 1 Al; N to 1 Al; C to 1 Al; N to 2 Al"}, "top_above_the_minimum_before_it_eV": {"our DFT code": 0.68, "VASP": 0.665, "difference": "0.015 eV, 2.2% of their mean size"}, "top_above_the_minimum_after_it_eV": {"our DFT code": 0.508, "VASP": 0.505, "difference": "0.003 eV, 0.6% of their mean size"}, "run_times": ["r²SCAN+rVV10 single point on a slab in our DFT code, with a search for lower electronic states, 3 runs (99 atoms): 126 to 291 s each on 16 vCPUs (AMD EPYC, Intel Xeon)."]}